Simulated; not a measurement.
{"property": "nucleation of a metal on a surface: a small cluster, flat against heaped", "metal": "Mo", "atoms": 4, "substrate": "α-cristobalite SiO₂(101) with 4.9 NH₂ per nm²", "series": ["Mo clusters on α-cristobalite SiO₂(101) with 4.9 NH₂ per nm², by the number of atoms", "Clusters of 4 atoms on α-cristobalite SiO₂(101) with 4.9 NH₂ per nm², by the metal", "Clusters of 4 Mo atoms, by the substrate"], "slab": "The slab was cut from the bulk crystal, with two sheets of tetrahedra. Its lowest layers are held at the bulk's places, and their cut bonds are capped with H. Its top was annealed with the learned potential PET-MAD-S 1.6, and r²SCAN+rVV10 then chose among several forms. Its cell has 120 atoms. Its top sheet keeps the crystal's tilts. So a structure in which the slab's atoms have moved far can count some of that gain as binding.", "method": "Plane-wave PAW DFT, with a dipole correction, a 2×2 k-mesh and 0.03 eV of Gaussian smearing, from which the energies are extrapolated to none. r²SCAN+rVV10 (cutoff 570 eV) chose the structures. PBEsol (510 eV) and rev-vdW-DF2 (510 eV) relaxed those again wherever they give a value, with no wider search. All are on r²SCAN+rVV10's lattice. HSE06+D3(BJ) (510 eV) gives single points on r²SCAN+rVV10's structures. In the DFT code each final energy had a search for lower electronic states with collinear spins, which doesn't try every magnetic order. There is no spin–orbit, zero-point or thermal term, and no vibrations were calculated. The free atom is in each method's lowest state, which needn't be the real atom's.", "search": "The learned potentials PET-MAD-S v1.6.0 and PET-OMat-S v1.0.0 (with D3) and a third one relaxed 450 random, grown and altered starts, and any that split or came within 4.3 Å of its periodic image was dropped. r²SCAN+rVV10 at 450 eV on a 1×1 k-mesh shifted off Γ began to relax 21 of their low structures, and went on with 6, of which 3 had the full settings. A potential also chose some of the relaxations' steps, but every structure here ends on DFT's own forces (at most 0.06 eV/Å, or 0.08 in the other relaxed methods).", "definitions": "A cluster is heaped if an atom sits on top of others, or stands over 1.2 Å above one and clearly further from the slab, so an upright one counts. Any other is called flat, and can be tilted, puckered or even three-dimensional. Either may be a saddle. One under which a bond of the slab has parted counts apart, as reacted. Reactions, alloying and defects weren't searched for. But for their difference, the energies are of the lower of flat and heaped, and a positive binding is a gain.", "known_errors": "This method missed our own marks against measurements. In r²SCAN+rVV10, dimers' binding on metals had a median error of 47% (0.09 eV; always guessing the measured median gives 34%), too strong in 6 of 14, with the right sign in 10 of 11 changes over 0.1 eV. Lone atoms' binding, nearly all on metals, had a median error of 26% (0.53 eV; always guessing the measured median gives 15%), too strong in 21 of 26, with the right sign in 48 of 62 changes over 0.1 eV. Whether the flat cluster of six is the lower gave the observed wetting in 50 of 59 pairs, and wrongly said 'wets' in 9 and 'does not wet' in 0, while guessing that metals alone are wetted gets 50. No nitride, silica or passivated face was among these. A search of twice the effort from another seed, on 25 random pairs of this sort, ended over 0.1 eV lower for 8 of 129 structures and as much higher for 1 (by at most 1.2 eV, or 11% of that one's binding against free atoms). It found 6 forms that the first hadn't, and missed 3. With a denser mesh (and a metal one layer thicker) or a wider sheet, the binding per atom of 12 clusters of four against free atoms moved by at most 0.09 eV (2%). Heaped less flat moved by at most 0.11 eV (10% of its mean size), but for one case whose new search missed the lowest heap, by 2.0 eV.", "doubts": ["Some of these results are doubtful; see the notes after them."], "energies_eV": {"heaped less flat, for the whole cluster (positive if flat is lower)": {"r²SCAN+rVV10": -0.44, "PBEsol": -1.01, "rev-vdW-DF2": -0.85, "HSE06+D3(BJ)": -0.25}, "binding per atom, against lone adatoms": {"r²SCAN+rVV10": 2.04, "PBEsol": 3.35, "rev-vdW-DF2": 3.03, "HSE06+D3(BJ)": 1.71}, "binding of the last atom, against a lone adatom": {"r²SCAN+rVV10": 3.37, "PBEsol": 4.94, "rev-vdW-DF2": 4.54}, "energy per atom over the bulk metal": {"r²SCAN+rVV10": 3.41, "PBEsol": 3.36, "rev-vdW-DF2": 3.23}, "binding per atom, against free atoms": {"r²SCAN+rVV10": 2.57, "PBEsol": 3.76, "rev-vdW-DF2": 3.53, "HSE06+D3(BJ)": 2.38}, "binding against two clusters, of 2 and 2 atoms": {"r²SCAN+rVV10": 2.48, "PBEsol": 3.04, "rev-vdW-DF2": 2.73, "HSE06+D3(BJ)": 1.79}}, "agreement_on_the_sign": {"heaped less flat, for the whole cluster (positive if flat is lower)": "all 4 methods agree", "binding per atom, against lone adatoms": "all 4 methods agree"}, "structures_in_r²SCAN+rVV10": {"surface_cell_ang": [[12.86, 0.0], [-2.05, 12.69]], "flat": {"shape": "planar", "raised_atoms": 0, "distances_between_neighbours_ang": [2.23, 2.24, 2.29, 2.29, 2.68], "each_atom's_nearest_in_the_slab_ang": ["N 2.29", "O 2.42, N 2.49, H 2.59", "H 3.36", "N 2.44"], "heights_over_the_clean_slab's_highest_atom_but_H_ang": [1.36, 0.87, 1.59, 1.07], "largest_move_of_a_slab_atom_but_H_ang": 0.37, "bader_charge_e": 0.11, "atoms'_Hirshfeld_moments_muB": [1.0, 1.0, -1.0, -1.0], "moment_of_the_cell_muB": 0.0, "highest_filled_and_lowest_empty_level_on_the_mesh_from_the_vacuum_eV": [-3.29, -2.44], "binding_within_the_cluster_lifted_off_and_frozen_eV": 7.45, "binding_of_that_frozen_cluster_to_the_slab_eV": 2.4, "distance_to_its_periodic_image_ang": 9.4, "atoms_from_its_middle_ang": ["Mo 1.27 0.44 0.14", "Mo -1.20 -0.49 -0.35", "Mo 0.55 -1.67 0.36", "Mo -0.61 1.72 -0.15"], "nearest_slab_atoms_ang": ["N 2.75 0.65 -1.60", "O -1.56 -0.63 -2.74", "N -1.28 3.60 -1.54", "N -3.05 -1.98 -1.08", "H -2.47 -2.72 -0.69", "H 2.83 1.67 -1.65", "H 3.65 0.31 -1.26", "H -2.20 3.80 -1.16", "H 1.65 3.39 -0.88", "H -0.72 4.44 -1.38", "Si -2.89 -1.58 -2.75", "H -4.00 -2.04 -0.73", "O -0.45 1.76 -3.41"]}, "heaped": {"shape": "planar", "raised_atoms": 2, "distances_between_neighbours_ang": [2.17, 2.21, 2.24, 2.25, 2.95, 3.03], "each_atom's_nearest_in_the_slab_ang": ["N 2.27, N 2.34, H 2.50, H 2.58", "H 3.61", "N 2.26", "H 3.33"], "heights_over_the_clean_slab's_highest_atom_but_H_ang": [0.93, 3.13, 1.57, 3.15], "largest_move_of_a_slab_atom_but_H_ang": 0.65, "bader_charge_e": 0.0, "atoms'_Hirshfeld_moments_muB": [0.0, 0.0, 0.0, 0.0], "moment_of_the_cell_muB": 0.0, "highest_filled_and_lowest_empty_level_on_the_mesh_from_the_vacuum_eV": [-3.17, -2.02], "binding_within_the_cluster_lifted_off_and_frozen_eV": 7.35, "binding_of_that_frozen_cluster_to_the_slab_eV": 2.94, "distance_to_its_periodic_image_ang": 10.5, "atoms_from_its_middle_ang": ["Mo 0.69 -0.60 -1.27", "Mo 0.53 -1.06 0.93", "Mo -0.04 1.39 -0.62", "Mo -1.18 0.27 0.95"], "nearest_slab_atoms_ang": ["N -1.10 2.82 -2.01", "N 2.79 -0.62 -2.12", "N -1.09 -1.54 -2.45", "H 3.13 -0.02 -1.36", "H -1.72 -0.80 -2.16", "H -2.03 2.39 -1.96", "H -1.18 3.68 -1.44", "H -1.30 -2.37 -1.89", "H 3.20 -1.55 -1.97"]}}, "states_in_HSE06+D3(BJ)": {"flat": {"moment_of_the_cell_muB": 0.0, "highest_filled_and_lowest_empty_level_on_the_mesh_from_the_vacuum_eV": [-3.31, -2.27]}, "heaped": {"moment_of_the_cell_muB": 0.0, "highest_filled_and_lowest_empty_level_on_the_mesh_from_the_vacuum_eV": [-3.22, -1.84]}, "clean slab": {"band_edges_from_the_vacuum_on_a_2x2_mesh_through_Gamma_eV": [-6.7, -0.61]}, "D3's_part_of_heaped_less_flat_which_can_jump_with_coordination_eV": 0.45}, "lone_adatom": {"binding_against_the_free_atom_eV": {"r²SCAN+rVV10": 0.53, "PBEsol": 0.41, "rev-vdW-DF2": 0.5, "HSE06+D3(BJ)": 0.67}, "in_r²SCAN+rVV10": {"each_atom's_nearest_in_the_slab_ang": ["N 2.59"], "heights_over_the_clean_slab's_highest_atom_but_H_ang": [1.16], "largest_move_of_a_slab_atom_but_H_ang": 0.36, "bader_charge_e": 0.05, "atoms'_Hirshfeld_moments_muB": [5.6], "moment_of_the_cell_muB": 6.0, "highest_filled_and_lowest_empty_level_on_the_mesh_from_the_vacuum_eV": [-3.2, -1.22]}}, "free_atom's_unpaired_electrons": {"r²SCAN+rVV10": 6.0, "PBEsol": 6.0, "rev-vdW-DF2": 6.0, "HSE06+D3(BJ)": 6.0}, "bulk_metal_cohesive_energy_eV": {"r²SCAN+rVV10": 5.99, "PBEsol": 7.12, "rev-vdW-DF2": 6.76}, "clean_slab_in_r²SCAN+rVV10": {"band_edges_from_the_vacuum_on_a_2x2_mesh_through_Gamma_eV": [-5.94, -0.5]}, "other_runs": "Those of the lone adatom, the clean slab and the other references are in this pair's record of two atoms, and each smaller cluster's in its own.", "notes_on_the_results": {"doubts": ["Under the flat cluster of 3, a slab atom over 4.5 Å away moved by 0.9 Å, so its energy may include a change of the surface itself.", "Under the heaped cluster of 3, a slab atom over 4.5 Å away moved by 1.4 Å, so its energy may include a change of the surface itself.", "Under the flat cluster, a slab atom over 4.5 Å away moved by 0.8 Å, so its energy may include a change of the surface itself.", "With 3 Mo a reacted structure lies lower in r²SCAN+rVV10, so the intact ones that the energies use are only metastable.", "The program questioned the state or energy of the lone adatom in HSE06+D3(BJ) (dispersion_reference_change), the heaped cluster of 3 in r²SCAN+rVV10 (reoriented_spins) and the heaped cluster of 3 in PBEsol (reoriented_spins)."]}, "run_times": ["relaxations with a learned potential, and not DFT, 4 runs (124 atoms): 2 to 19 s each on one shared H100.", "search for a cluster's structures on the learned potential PET-MAD-S v1.6.0 (124 atoms): 845 s on 8 vCPUs (Intel Xeon).", "search for a cluster's structures on the learned potential PET-OMat-S v1.0.0 (124 atoms): 1,253 s on 8 vCPUs (AMD EPYC).", "r²SCAN+rVV10 points of a first look at a cluster, in the DFT code, 6 runs (124 atoms): 412 to 914 s each on 8 vCPUs (AMD EPYC, AMD EPYC 9755, Intel Xeon).", "r²SCAN+rVV10 points of a first look at a cluster (first steps chosen on PET-OMat-S v1.0.0, corrected to them), in the DFT code, 9 runs (124 atoms): 389 to 1,020 s each on 8 vCPUs (AMD EPYC 9755, Intel Xeon).", "r²SCAN+rVV10 points of a first look at a cluster (first steps chosen on PET-MAD-S v1.6.0, corrected to them), in the DFT code, 6 runs (124 atoms): 438 to 1,320 s each on 8 vCPUs (AMD EPYC 9755, Intel Xeon).", "r²SCAN+rVV10 points that relax a cluster (first steps chosen on PET-MAD-S v1.6.0, corrected to them), in the DFT code, 2 runs (124 atoms): 232 to 873 s each on 8 vCPUs (AMD EPYC, Intel Xeon).", "r²SCAN+rVV10 points that relax a cluster, in the DFT code, 4 runs (124 atoms): 146 to 276 s each on 8 vCPUs (AMD EPYC, AMD EPYC 9755, Intel Xeon).", "r²SCAN+rVV10 points that relax a cluster, with the search for lower states (first steps chosen on PET-MAD-S v1.6.0, corrected to them), in the DFT code (124 atoms): 755 s on 16 vCPUs (AMD EPYC).", "r²SCAN+rVV10 points that relax a cluster, with the search for lower states, in the DFT code, 2 runs (124 atoms): 398 to 1,859 s each on 16 vCPUs (AMD EPYC, Intel Xeon Platinum 8488C).", "PBEsol points that relax a cluster, with the search for lower states (first steps chosen on PET-MAD-S v1.6.0, corrected to them), in the DFT code (124 atoms): 391 s on 16 vCPUs (Intel Xeon).", "rev-vdW-DF2 points that relax a cluster, with the search for lower states (first steps chosen on PET-MAD-S v1.6.0, corrected to them), in the DFT code (124 atoms): 639 s on 16 vCPUs (Intel Xeon).", "HSE06+D3(BJ) single point of a cluster on its slab, with the search for lower states, in the DFT code, 2 runs (124 atoms): 4,401 to 7,861 s each on 32 vCPUs (AMD EPYC 9755, Intel Xeon).", "r²SCAN+rVV10 single points of a cluster lifted off its slab, with the search for lower states, in the DFT code, 2 runs (4 atoms): 301 to 765 s each on 8 vCPUs (Intel Xeon).", "PBEsol points that relax a cluster, with the search for lower states, in the DFT code (124 atoms): 220 s on 16 vCPUs (Intel Xeon).", "rev-vdW-DF2 points that relax a cluster, with the search for lower states, in the DFT code (124 atoms): 513 s on 16 vCPUs (AMD EPYC 9755)."]}